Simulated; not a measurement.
{"formula": "Ta3NbMn8", "space_group": "P3m1", "property": "altermagnetism and spin splitting", "method": {"name": "r²SCAN", "program": "dft", "known_error": "Its classing of a given order agreed with a second analysis for all 137 antiferromagnets in our tests, so it is as sure as the calculated order and structure."}, "notes": ["The values leave out spin–orbit coupling.", "The remaining notes are on the crystal's structure and ground state.", "A non-collinear magnetic order, of which none was calculated, may be lower.", "r²SCAN can give a metal moments that are too large, or that the real one lacks, and can choose the wrong order."], "caution": "The crystal's structure or ground state is in some doubt; see the notes after the results.", "values": {"is_altermagnet": false, "largest_spin_moment_within_a_sphere_μB": 2.83}, "structure": {"cell": {"a": 4.986, "c": 8.002}, "sites": [["Ta", "1a", 0, 0, 0], ["Ta", "1a", 0, 0, 0.3627], ["Ta", "1b", "1/3", "2/3", 0.4992], ["Nb", "1b", "1/3", "2/3", 0.8628], ["Mn", "1c", "2/3", "1/3", 0.4315], ["Mn", "1c", "2/3", "1/3", 0.9316], ["Mn", "3d", 0.495, 0.505, 0.182], ["Mn", "3d", 0.8384, 0.1616, 0.6805]], "relaxed_in": "r²SCAN", "starting_structure": "a guess, made by putting other elements into another crystal's structure, and relaxing or resizing it with learned potentials"}, "ground_state": {"method": "r²SCAN", "program": "dft", "energy_above_hull_meV_per_atom": 0, "magnetic_order": "antiferromagnetic"}, "notes_on_the_results": {"notes": ["In the calculated order, spins are opposed in 2/3 of the Mn4–Mn4 pairs at 2.42 Å and in 2/3 of the Mn3–Mn3 pairs at 2.42 Å. An element's sites are numbered as they come in the structure. The real crystal's pattern can be another.", "It isn't an altermagnet, since a translation takes one spin's atoms to the other's, which makes the two spins' bands the same at every k-point. None of the orders that were searched is one.", "The remaining notes are on the crystal's structure and ground state.", "In its magnetic order, a distortion strains the crystal by up to 1.2% and shifts atoms by up to 0.09 Å, which is averaged out in the structure that is given."]}}